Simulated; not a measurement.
{"material": "P4/nmm SnO(001) on P2₁/m ZrSe₃(001)", "family": "junctions of semiconductors and insulators", "design": {"substrate": "ZrSe3", "film": "SnO", "fit": 1}, "method": "One abrupt interface between two stoichiometric slabs in vacuum, at 0 K, with the film strained to the substrate. Indices are on the axes of each space group's standard setting. Each crystal was relaxed beforehand in r²SCAN+rVV10 in VASP. The learned potential PET-MAD ranked its faces and endings, and with D3 chose the arrangement, and but for magnetic metals and some other magnets set the film's thinning and inner displacements and each slab's far face, which DFT holds as they are. r²SCAN+rVV10 in our DFT code (PAW, 480 eV, dipole correction) relaxed up to 6 Å on each side of the interface, and the same atoms of each slab alone, for up to three pairs of endings. The values are those of the pair with the highest work of separation less the cost of its two cuts, which is the potential's less what the bare slabs gain in DFT. Band edges are those of the unstrained bulk crystals in HSE06, plus any spin–orbit shift from r²SCAN in VASP, lined up by the atoms' potentials in each slab's middle, and followed to the interface along any field there.", "check_against_measurements": {"summary": "The valence offsets were compared with published measurements on 103 pairs, whatever face was measured, and the conduction offsets on 40, many of them derived from measured gaps. They were 0.91 and 0.93 eV off (root mean square). Half of the valence offsets were within 0.38 eV, but 19 missed by over 1 eV, and the worst by 3.9 eV. Sorted afterwards, those with a face that is said to be made neutral by a partly filled plane, or with a warning of a field, did no better than predicting no change, and those with a gap of over 6 eV were about 1.2 eV off. The work and the dipole are unchecked. About a fifth of the library was added after this comparison: most of its magnets, ordered alloys and semimetals, every crystal of over 24 atoms, and those with Pr, Nd or a noble gas.", "properties": {"valence offset": {"bar": "missed, with a mean error in a change of 0.92 eV, against a bar of 0.35 and 1.76 for predicting no change", "least_change_taken_as_resolved": "0.95 eV"}, "conduction offset": {"bar": "missed, with a mean error in a change of 0.70 eV, against a bar of 0.35 and 1.42 for predicting no change", "least_change_taken_as_resolved": "0.95 eV"}}}, "warnings": ["Nothing tests how far the two crystals would react in time, or whether this interface could be grown. Other faces, endings or oxygen contents can give very different values."], "caution": "Some of these results are doubtful; see the notes after them.", "substrate": {"formula": "ZrSe3", "space_group": "P2_1/m", "lattice_lengths_A": [5.418, 3.761, 9.544], "face": "(001)", "cells_in_the_ending": 1, "outer_planes_before_relaxing": "Se₂, Zr at 1.7 Å, Se at 2.6 Å", "on_the_relaxed_bare_face": "each element's outermost atom lies at a depth of 0.0 Å for Se and 1.6 Å for Zr", "hse06_gap_eV": 0.95, "r2scan_rvv10_gap_without_spin_orbit_coupling_eV": 0.56, "spin_orbit_coupling_included": true, "bare_ionisation_energy_eV": 5.71, "bare_electron_affinity_eV": 4.77}, "film": {"formula": "SnO", "space_group": "P4/nmm", "lattice_lengths_A": [3.797, 3.797, 4.771], "face": "(001)", "cells_in_the_ending": 1, "outer_planes_before_relaxing": "Sn, O₂ at 1.2 Å, Sn at 2.3 Å", "on_the_relaxed_bare_face": "each element's outermost atom lies at a depth of 0.0 Å for Sn and 1.1 Å for O", "note": "The lattice lengths are the unstrained crystal's, and the bare levels the strained film's.", "hse06_gap_eV": 0.24, "r2scan_rvv10_gap_without_spin_orbit_coupling_eV": -0.01, "spin_orbit_coupling_included": true, "bare_ionisation_energy_eV": 4.39, "bare_electron_affinity_eV": 4.15}, "fit": "3 cells of SnO(001) on 2 of ZrSe₃(001), with [100] along [010], in 40.8 Å² and 108 atoms; the film is strained by −0.9% and −4.9% in the plane and +2.6% along its normal", "values": {"valence_offset_eV": 0.7, "conduction_offset_eV": -0.01, "work_of_separation_J_per_m2": 0.31, "shortest_distance_across_A": 3.87, "interface_dipole_eV": -0.63, "alignment": "between types I and II, as the two conduction edges are nearly level"}, "standard_errors": {"valence_offset_eV": 0.2, "conduction_offset_eV": 0.2, "interface_dipole_eV": 0.2}, "definitions": {"valence_offset_eV": "The film's valence edge less the substrate's.", "conduction_offset_eV": "The film's conduction edge less the substrate's.", "work_of_separation_J_per_m2": "The energy to part the interface into two relaxed slabs, with the film still strained.", "shortest_distance_across_A": "The shortest distance between an atom of the substrate and one of the film.", "interface_dipole_eV": "How far joining raises the film's levels against the substrate's, from where a common vacuum level puts them.", "standard_errors": "Rough allowances for tied endings, a field in a slab, charge in r²SCAN's bands or a semimetal's gap on the k-mesh. They aren't statistical, and leave out the method's own error."}, "search": ["the learned potential PET-MAD, with D3's dispersion, relaxed 32 placings, and has a work of separation of 0.30 J/m² for this one", "ZrSe₃ ends, before relaxing and in one cell of its face, in Se₂, Zr at 1.7 Å, Se at 2.6 Å", "SnO ends, before relaxing and in one cell of its face, in Sn, O₂ at 1.2 Å, Sn at 2.3 Å"], "other_endings": [], "bonding": "shortest distance across 3.87 Å (Sn–Se, the film's atom first); contacts within 1.17 times their covalent radii and 0.7 Å of both atoms' shortest: none", "structure": {"cell_A": [[3.761, 0.0, 0.0], [0.0, 10.835, 0.0], [0.0, 0.0, 64.0]], "symbols": "Se Se Zr Se Se Zr Se Se Se Se Zr Se Se Zr Se Se Se Se Zr Se Se Zr Se Se Se Se Zr Se Se Zr Se Se Se Se Zr Se Se Zr Se Se Se Se Zr Se Se Zr Se Se Sn O O Sn Sn O O Sn Sn O O Sn Sn O O Sn Sn O O Sn Sn O O Sn Sn O O Sn Sn O O Sn Sn O O Sn Sn O O Sn Sn O O Sn Sn O O Sn Sn O O Sn Sn O O Sn Sn O O Sn", "substrate_atoms": 48, "positions_from_the_learned_potential_A": [[0.94, 5.23, 6.69], [0.93, 2.16, 6.71], [2.82, 0.98, 8.33], [2.82, 3.69, 9.32], [0.94, 0.98, 10.32], [0.94, 3.69, 11.3], [2.82, 2.49, 12.91], [2.82, 4.84, 12.96], [0.94, 1.06, 16.14], [0.94, 3.41, 16.2], [2.82, 2.21, 17.81], [2.82, 4.92, 18.78], [0.94, 2.21, 19.79], [0.94, 4.92, 20.77], [2.82, 3.72, 22.37], [2.82, 0.66, 22.43], [0.94, 2.29, 25.61], [0.94, 4.64, 25.67], [2.82, 3.45, 27.27], [2.82, 0.74, 28.26], [0.94, 3.44, 29.25], [0.94, 0.74, 30.24], [2.82, 4.96, 31.81], [2.82, 1.92, 31.87], [0.94, 10.65, 6.69], [0.93, 7.57, 6.71], [2.82, 6.4, 8.33], [2.82, 9.11, 9.32], [0.94, 6.4, 10.32], [0.94, 9.11, 11.3], [2.82, 7.91, 12.91], [2.82, 10.26, 12.96], [0.94, 6.47, 16.14], [0.94, 8.83, 16.2], [2.82, 7.63, 17.81], [2.82, 10.34, 18.78], [0.94, 7.63, 19.79], [0.94, 10.34, 20.77], [2.82, 9.14, 22.37], [2.82, 6.08, 22.43], [0.94, 7.71, 25.61], [0.94, 10.06, 25.67], [2.82, 8.86, 27.27], [2.82, 6.16, 28.24], [0.94, 8.87, 29.26], [0.94, 6.16, 30.21], [2.83, 10.42, 31.91], [2.82, 7.31, 31.89], [2.82, 3.11, 57.31], [2.82, 4.92, 56.07], [0.94, 3.11, 56.15], [0.94, 4.92, 54.92], [2.83, 3.11, 52.29], [2.83, 4.92, 51.06], [0.95, 3.11, 51.14], [0.95, 4.92, 49.91], [2.83, 3.11, 47.4], [2.83, 4.92, 46.17], [0.95, 3.11, 46.25], [0.95, 4.92, 45.02], [2.83, 3.11, 42.5], [2.83, 4.92, 41.28], [0.95, 3.11, 41.35], [0.95, 4.92, 40.13], [2.82, 3.12, 37.56], [2.82, 4.91, 36.32], [0.94, 3.11, 36.45], [0.94, 4.88, 35.15], [2.82, 10.34, 57.31], [2.82, 1.31, 56.07], [0.94, 10.34, 56.15], [0.94, 1.31, 54.92], [2.83, 10.33, 52.29], [2.83, 1.3, 51.06], [0.95, 10.33, 51.14], [0.95, 1.3, 49.91], [2.83, 10.33, 47.4], [2.83, 1.3, 46.17], [0.95, 10.33, 46.25], [0.95, 1.3, 45.02], [2.83, 10.33, 42.5], [2.83, 1.3, 41.28], [0.95, 10.33, 41.35], [0.95, 1.3, 40.13], [2.82, 10.32, 37.53], [2.82, 1.31, 36.36], [0.94, 10.33, 36.41], [0.94, 1.31, 35.18], [2.82, 6.73, 57.31], [2.82, 8.53, 56.07], [0.94, 6.73, 56.15], [0.94, 8.53, 54.92], [2.83, 6.72, 52.29], [2.83, 8.53, 51.06], [0.95, 6.72, 51.14], [0.95, 8.53, 49.91], [2.83, 6.72, 47.4], [2.83, 8.53, 46.17], [0.95, 6.72, 46.25], [0.95, 8.53, 45.02], [2.83, 6.72, 42.5], [2.83, 8.53, 41.28], [0.95, 6.72, 41.35], [0.95, 8.53, 40.13], [2.82, 6.73, 37.48], [2.82, 8.54, 36.28], [0.94, 6.73, 36.35], [0.94, 8.55, 35.11]], "relaxed_positions_A": [[0.94, 5.23, 6.69], [0.93, 2.16, 6.71], [2.82, 0.98, 8.33], [2.82, 3.69, 9.32], [0.94, 0.98, 10.32], [0.94, 3.69, 11.3], [2.82, 2.49, 12.91], [2.82, 4.84, 12.96], [0.94, 1.06, 16.14], [0.94, 3.41, 16.2], [2.82, 2.21, 17.81], [2.82, 4.92, 18.78], [0.94, 2.21, 19.79], [0.94, 4.92, 20.77], [2.82, 3.72, 22.37], [2.82, 0.66, 22.43], [0.94, 2.29, 25.61], [0.94, 4.64, 25.67], [2.82, 3.45, 27.27], [2.82, 0.74, 28.25], [0.94, 3.44, 29.26], [0.94, 0.73, 30.24], [2.82, 4.95, 31.79], [2.82, 1.93, 31.86], [0.94, 10.65, 6.69], [0.93, 7.57, 6.71], [2.82, 6.4, 8.33], [2.82, 9.11, 9.32], [0.94, 6.4, 10.32], [0.94, 9.11, 11.3], [2.82, 7.91, 12.91], [2.82, 10.26, 12.96], [0.94, 6.47, 16.14], [0.94, 8.83, 16.2], [2.82, 7.63, 17.81], [2.82, 10.34, 18.78], [0.94, 7.63, 19.79], [0.94, 10.34, 20.77], [2.82, 9.14, 22.37], [2.82, 6.08, 22.43], [0.94, 7.71, 25.61], [0.94, 10.06, 25.67], [2.82, 8.86, 27.27], [2.82, 6.16, 28.23], [0.94, 8.87, 29.26], [0.94, 6.16, 30.21], [2.82, 10.4, 31.9], [2.82, 7.31, 31.89], [2.82, 3.12, 57.26], [2.81, 4.92, 56.02], [0.93, 3.12, 56.1], [0.93, 4.92, 54.88], [2.82, 3.11, 52.24], [2.82, 4.92, 51.01], [0.94, 3.11, 51.09], [0.94, 4.92, 49.86], [2.82, 3.11, 47.35], [2.82, 4.92, 46.12], [0.94, 3.11, 46.2], [0.94, 4.92, 44.97], [2.82, 3.11, 42.45], [2.82, 4.92, 41.23], [0.94, 3.11, 41.3], [0.94, 4.92, 40.08], [2.82, 3.11, 37.56], [2.82, 4.91, 36.33], [0.94, 3.11, 36.43], [0.94, 4.91, 35.17], [2.82, 10.34, 57.26], [2.81, 1.31, 56.02], [0.93, 10.34, 56.1], [0.93, 1.31, 54.88], [2.82, 10.33, 52.24], [2.82, 1.31, 51.01], [0.94, 10.34, 51.09], [0.94, 1.31, 49.86], [2.82, 10.33, 47.35], [2.82, 1.31, 46.12], [0.94, 10.34, 46.2], [0.94, 1.31, 44.97], [2.82, 10.33, 42.45], [2.82, 1.31, 41.23], [0.94, 10.34, 41.3], [0.94, 1.31, 40.08], [2.82, 10.33, 37.56], [2.82, 1.3, 36.35], [0.94, 10.33, 36.44], [0.94, 1.3, 35.19], [2.82, 6.73, 57.26], [2.81, 8.53, 56.02], [0.93, 6.73, 56.1], [0.93, 8.53, 54.88], [2.82, 6.72, 52.24], [2.82, 8.53, 51.01], [0.94, 6.72, 51.09], [0.94, 8.53, 49.86], [2.82, 6.72, 47.35], [2.82, 8.53, 46.12], [0.94, 6.72, 46.2], [0.94, 8.53, 44.97], [2.82, 6.72, 42.45], [2.82, 8.53, 41.23], [0.94, 6.72, 41.3], [0.94, 8.53, 40.08], [2.82, 6.73, 37.53], [2.82, 8.54, 36.32], [0.94, 6.73, 36.39], [0.94, 8.55, 35.16]], "largest_force_eV_per_A": 0.036}, "notes_on_the_results": {"warnings": ["r²SCAN all but closes SnO's gap, so its edges are less sure.", "In r²SCAN's narrower gaps the two crystals' bands overlap, so charge that passes between them may make the offsets too small."]}, "run_times": ["structure search with the learned potential PET-MAD and D3 (108 atoms): 125 s on 16 vCPUs (Intel Xeon).", "r²SCAN+rVV10 potentials and edges of a bulk crystal in our DFT code, 2 runs (4 to 8 atoms): 7 to 10 s each on 16 vCPUs (AMD EPYC, Intel Xeon).", "HSE06 band edges of a bulk crystal in our DFT code, 2 runs (4 to 8 atoms): 8 to 9 s each on 16 vCPUs (AMD EPYC).", "r²SCAN+rVV10 relaxation of a slab in our DFT code, 3 runs (48 to 108 atoms): 54 to 553 s each on 16 vCPUs (Intel Xeon).", "r²SCAN+rVV10 single point of a slab in our DFT code, 3 runs (48 to 108 atoms): 31 to 157 s each on 16 vCPUs (AMD EPYC, Intel Xeon)."]}